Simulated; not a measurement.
{"formula": "RaYAgTe3", "space_group": "Cmcm", "property": "orbital make-up of the electronic states", "method": {"name": "r²SCAN+rVV10, with Löwdin's projections of the states", "program": "our DFT code", "known_error": "In our tests on 61 crystals, our DFT code and VASP agreed within 0.05 eV on a centre and 1 point on a share nine times in ten, but another choice of orbitals often changes a share by 10 to 60% of itself, and typically moves a centre by 0.1 eV, or by 0.3 for an early metal's d and 0.7 for a metal's p."}, "notes": ["Our DFT code projects the states on free atoms' orbitals, made orthogonal by Löwdin's method, and our own script averages over energy, so counts and shares are approximate.", "A shell's centre is the mean energy of the middle 80% of its filled states, over all its element's atoms, and its marks are the means around their 10% and 90% points. Its count includes its share of the bonds, so a formally empty shell has one too.", "Energies are from the valence-band top, and states are counted down to −12 eV, or −17 for Y 4d, Te 5s and Te 5p. A shell may have gaps between its marks, so its centre is a mean and needn't be a level. Weight in a distant band can pull a mark far out, and the centre too.", "The shares of the highest filled and the lowest empty state are means over any states that are degenerate with them. Those within 0.3 eV can differ, since a flatter band nearby can outweigh that state.", "The rest of the states lies in shells that aren't named, such as most elements' outer s, or in no orbital, as between the atoms. Most metals' empty p shells aren't projected on, so their neighbours' counts and shares take in part of that weight.", "The empty d shell of Ra is projected on for the shares, and not for the counts.", "The d shells of Ra and Y are wide enough to take in part of the neighbours' states, so their weight in the filled states can be too high.", "These states are calculated without spin–orbit coupling, which would split Te 5p.", "The remaining notes are on the crystal's structure and ground state.", "Nearly all the compounds of Ra from which the hull is built are copies of like elements' compounds, so a missing competing phase is likelier than usual.", "r²SCAN+rVV10 puts Cu's and Ag's filled d levels too high, so such a compound's gap is typically 0.6 to 1.1 eV too narrow, and can close.", "With spin–orbit coupling a gap in r²SCAN+rVV10 is usually too narrow, so it needn't be nearer the real one than the gap without."], "structure": {"cell": {"a": 4.546, "b": 15.211, "c": 11.486}, "sites": [["Ag", "4c", 0, 0.4664, 0.25], ["Ra", "4c", 0, 0.7534, 0.25], ["Y", "4a", 0, 0, 0], ["Te", "4c", 0, 0.0746, 0.25], ["Te", "8f", 0, 0.3635, 0.0486]], "relaxed_in": "r²SCAN+rVV10", "starting_structure": "a guess, made by putting other elements into another crystal's structure, with its cell estimated from like compounds, by learned potentials and a fit to DFT's volumes"}, "values": {"filled_shells": {"Ag 4d": {"electrons_per_atom": 9.9, "centre_eV": -4.32, "lower_mark_eV": -4.7, "upper_mark_eV": -2.5}, "Y 4d": {"electrons_per_atom": 1.9, "centre_eV": null, "lower_mark_eV": null, "upper_mark_eV": -1.2}, "Te 5s": {"electrons_per_atom": 1.8, "centre_eV": -10.71, "lower_mark_eV": -11.8, "upper_mark_eV": -9.1}, "Te 5p": {"electrons_per_atom": 4.9, "centre_eV": -2.23, "lower_mark_eV": -4.3, "upper_mark_eV": -0.9}}, "shares_within_0.3_eV_of_the_valence_band_top_percent": {"Te 5p": 84, "Ag 4d": 9, "Y 4d": 2, "Ra 6d": 2, "the rest": 2}, "shares_within_0.3_eV_of_the_conduction_band_bottom_percent": {"Y 4d": 57, "Ra 6d": 29, "Te 5p": 6, "Ag 4d": 2, "the rest": 7}, "shares_of_the_highest_filled_state_percent": {"Te 5p": 88, "Ag 4d": 10, "Ra 6d": 1, "the rest": 2}, "shares_of_the_lowest_empty_state_percent": {"Y 4d": 55, "Ra 6d": 32, "Te 5p": 3, "Ag 4d": 2, "the rest": 8}}, "ground_state": {"method": "r²SCAN+rVV10", "program": "our DFT code", "energy_above_hull_meV_per_atom": 0, "magnetic_order": "none"}, "notes_on_the_results": {"notes": ["Part of Y 4d lies far down, among the s bands, which pull its lower mark down to −9.0 eV, and can pull its centre too, which comes out at −2.86 eV, so neither is given as a value."]}, "run_times": {"this_property": ["Our DFT code, r²SCAN+rVV10 single point with density of states, 2 runs (12 atoms, 108 k-points, 845-point k-mesh for the density of states): 57 s to 1.9 min each on 16 vCPUs (Intel Xeon).", "Of these, the runs added for the analysis of the shells (methods run: r²SCAN+rVV10) used 15 vCPU-minutes.", "Of these, the runs added for the analysis of the band edges (methods run: r²SCAN+rVV10) used 31 vCPU-minutes.", "A calculation may also rest on runs that weren't added for it."]}}